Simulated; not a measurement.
{"reaction": "GeH3Cl + SiH4 → GeH4 + SiH3Cl", "what": "Exchange of ligands in the gas: Cl on Ge changes places with H on the Si of SiH4.", "about": "One reaction of two uncharged molecules in the gas. The first is a precursor for atomic layer or chemical vapour deposition, a fragment of one or the product of its earlier exchanges, and the other a co-reactant, etchant, by-product or radical that it may meet. Such reactions run where doses overlap, and are only analogues of those on a surface. The reaction was listed by rule, so the same pair may react faster in another way, and its molecules may never have been made. Each is taken as a monomer, though some, such as BH3 and many of Al's, dimerise. Formulas show which atoms are joined, and no multiple bonds.", "method": {"program": "PySCF 2.15.1, in Gaussian basis sets with density fitting. Elements beyond Kr have scalar-relativistic core potentials, and lighter ones no relativity.", "search": "The learned potential OrbMol-v2 searched each molecule's shapes, conformers and spins. It sought the path from random guesses with the bonds half made, and by drawing the free molecules together, and followed each saddle down on both sides. Isomers of one complex are taken to interconvert freely.", "structures": "The lowest few forms of each molecule and the lowest path's saddles were relaxed in ωB97X-D3(BJ), in def2-TZVP with def2-SVP on C and H. So were that path's intermediates, and the reactants' complex and the deepest one where the potential binds them by over 34 kJ/mol, in one whole spin. That functional also gave the harmonic vibrations (by finite differences), the dipoles, the Mayer bond orders and the Hirshfeld charges, whose free atoms are spherical, spin-restricted Hartree–Fock ones.", "energies": "Single points on those structures in def2-TZVPD, with no counterpoise correction. ωB97M-V is the main method, and each molecule has the spin that is lowest in it. Open shells are unrestricted, and so is a singlet saddle, pair's complex or molecule with a partly filled d shell, where ωB97X-D3(BJ) finds that lower. Those states were tested for stability only in that functional, from which the others start. The d⁰ molecules of Cr, Ru and Os were tested too, unless a doubt says otherwise, but are taken as open shells only where all four functionals prefer that by 8 kJ/mol or more, since exact exchange favours it. Other singlet molecules are restricted and untested. r²SCAN has no exact exchange, and usually puts barriers too low. Spin–orbit coupling is left out, but for the levels of free O, OH and halogen atoms, which are from separate first-order PBE0 runs in our DFT code.", "CCSD(T)": "On restricted Hartree–Fock orbitals with a frozen core, in def2-TZVPP, plus MP2's change on going to def2-QZVPP. It isn't extrapolated to a complete basis. Transition metals' outer s and p shells, and the d shells of Ga to Br and In to I, are correlated in these valence bases with no counterpoise correction, which overbinds their saddles and complexes (by up to 26 kJ/mol, or 39%, in a few tests in MP2).", "thermal_terms": "Ideal gases at 1 bar, of rigid rotors with unscaled harmonic vibrations, each in one conformer. The entropy of modes under about 100 cm⁻¹ is damped by Grimme's formula. All the methods share these terms.", "rates": "Transition-state theory from the free reactants over each saddle, with Eckart's tunnelling. That is in series with their meeting, as hard spheres 5 Å across, and with the products' parting, by detailed balance with such a meeting (or for a single product, with its falling apart at kT/h). They're forward rates, in the limit of high pressure, with any complex in a steady state. An error of 10 kJ/mol changes one eightfold at 300 °C. The shared entropies' error can be tenfold too, and isn't in the spread."}, "known_errors": ["Against measurements on small molecules, ωB97M-V missed three of our five marks. Its reaction enthalpies are off by 7 kJ/mol on average (8%) in 27 cases with no transition metal, which passed, and by 20 (24%) in 14 with one, which missed. Its 16 rates of abstraction are off threefold on average, which passed. Its 12 other rates are off twentyfold, and their changes between like cases by 106%, which missed. The worst are its only two of transition metals: Ti(NMe2)4 with NH3 is ten million times too slow, for no known reason, and Fe(CO)4 with H2, which changes spin, 20,000 times too fast. Its 20 activation energies are off by 7 kJ/mol (42%), which missed. In that order CCSD(T), which lacks that Ti case, is off by 6%, 16%, elevenfold, eightfold and 21%. Four more cases have no calculated rate. Nearly all the rates are of silanes and germanes, and none is of Mo, W, Ru, Rh or Ir, nor of an exchange between centres, a silylation, an addition to an oxo or a transfer of O.", "In 47 random cases with a rate, most of them small, a separate search from other random starts gave one over ten times higher in 1 (2%), by 300,000 times, and over ten times lower in 2.", "DFT refines only the potential's lowest saddle for a stage, unless that fails. "], "molecules": {"GeH3Cl": {"spin": "singlet", "reacting_bonds": ["Ge–Cl 2.15 Å, order 1.01"], "charges_e": ["Ge +0.33"], "dipole_D": 2.04, "symmetry_number": 3}, "SiH4": {"spin": "singlet", "reacting_bonds": ["Si–H 1.48 Å, order 0.96"], "charges_e": ["Si +0.29"], "dipole_D": 0.0, "symmetry_number": 12}, "GeH4": {"spin": "singlet", "reacting_bonds": ["Ge–H 1.53 Å, order 0.96"], "charges_e": ["Ge +0.24"], "dipole_D": 0.0, "symmetry_number": 12}, "SiH3Cl": {"spin": "singlet", "reacting_bonds": ["Si–Cl 2.05 Å, order 1.13"], "charges_e": ["Si +0.34"], "dipole_D": 1.34, "symmetry_number": 3}}, "reaction_enthalpy_at_298_K_kJ_mol": {"ωB97M-V": -21.3, "PW6B95-D3(BJ)": -19.6, "PBE0-D3(BJ)": -20.4, "r²SCAN-D4": -21.9, "CCSD(T)": -22.0, "range": "2.4 kJ/mol, 11% of their mean size", "signs": "agree"}, "of_which_zero_point_kJ_mol": 0.4, "reaction_entropy_at_298_K_J_mol_K": -0.4, "ωB97M-V_reaction_free_energy_at_1_bar_kJ_mol": {"100 °C": -21.1, "200 °C": -21.0, "300 °C": -20.9, "400 °C": -20.8}, "paths": [{"whole_spin": "singlet", "tries": 192, "path": "The lowest found. A lower one may exist.", "stages": [{"saddle_between": "the reactants' complex and the products' complex, by descents in DFT", "imaginary_mode_cm-1": "327i", "enthalpy_over_the_free_reactants_at_298_K_kJ_mol": {"ωB97M-V": 181.6, "PW6B95-D3(BJ)": 173.2, "PBE0-D3(BJ)": 169.5, "r²SCAN-D4": 171.7, "CCSD(T)": 190.9, "range": "21.4 kJ/mol, 12% of their mean size", "signs": "agree"}, "of_which_zero_point_kJ_mol": 5.4, "entropy_at_298_K_J_mol_K": -121.1, "parting": ["Ge–Cl 2.57 Å, order 0.44", "Si–H 1.59 Å, order 0.53"], "forming": ["Ge–H 1.73 Å, order 0.40", "Si–Cl 2.51 Å, order 0.49"], "other_bonds_between_the_two": ["Ge–Si 2.96 Å, order 0.20"], "charge_on_the_first_reactants_atoms_e": -0.04, "structure_Å": "Cl 0.00 0.00 0.00; Ge -1.45 0.11 -2.13; H -0.70 -1.16 -2.52; H -2.81 0.08 -2.89; H -0.84 1.49 -2.34; Si -2.31 0.75 0.64; H -1.77 2.12 0.51; H -2.08 -0.06 1.84; H -2.49 -0.01 -0.75; H -3.81 0.94 0.60"}]}], "rates": {"°C": [100, 200, 300, 400], "log10_rate_constant_cm3_per_molecule_and_s": {"ωB97M-V": [-38.1, -32.6, -28.9, -26.3], "PW6B95-D3(BJ)": [-37.0, -31.7, -28.2, -25.7], "PBE0-D3(BJ)": [-36.4, -31.3, -27.8, -25.4], "r²SCAN-D4": [-36.8, -31.5, -28.0, -25.6], "CCSD(T)": [-39.4, -33.6, -29.8, -27.1], "range": [3.0, 2.3, 2.0, 1.7]}, "ωB97M-V_log10_chance_per_collision": [-28.8, -23.3, -19.7, -17.1], "ωB97M-V_limited_at_300_°C_by": "a saddle", "ωB97M-V_tunnelling_factor_at_the_highest_saddle": [1.1, 1.0, 1.0, 1.0]}, "run_times": ["search over shapes, conformers and spins, with the learned potential OrbMol-v2, 4 runs (5 atoms): 10 to 13 s each on 4 vCPUs (AMD EPYC, Intel Xeon).", "ωB97X-D3(BJ) relaxations and vibrations, and single points in four functionals, in PySCF, 4 runs (5 atoms): 24 to 82 s each on 4 vCPUs (AMD EPYC).", "search for a reaction's path, with the learned potential OrbMol-v2, 2 runs (10 atoms): 205 to 283 s each on 16 vCPUs (AMD EPYC).", "ωB97X-D3(BJ) saddle search and vibrations, and single points in four functionals, in PySCF (10 atoms): 609 s on 8 vCPUs (Intel Xeon).", "CCSD(T) in a triple-zeta basis, and MP2 in that and a quadruple-zeta one, in PySCF (10 atoms): 446 s on 8 vCPUs (AMD EPYC).", "CCSD(T) in a triple-zeta basis, and MP2 in that and a quadruple-zeta one, in PySCF, 4 runs (5 atoms): 24 to 44 s each on 4 vCPUs (AMD EPYC)."]}